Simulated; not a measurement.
{"property": "nucleation of a metal on a surface: a small cluster, flat against heaped", "metal": "Pt", "atoms": 5, "substrate": "bare RuO₂(110)", "series": ["Pt clusters on bare RuO₂(110), by the number of atoms", "Clusters of 5 atoms on bare RuO₂(110), by the metal", "Clusters of 5 Pt atoms, by the substrate"], "slab": "The slab was cut from the bulk crystal, with 3 trilayers. The lowest is held at the bulk's places. Its cell has 108 atoms. This slab's lowest state is magnetic in r²SCAN+rVV10, and more weakly so in RPBE, which wasn't checked against a measurement.", "method": "Plane-wave PAW DFT, with a dipole correction, a 3×3 k-mesh and 0.15 eV of Gaussian smearing, from which the energies are extrapolated to none. PBEsol (cutoff 510 eV) chose the structures. r²SCAN+rVV10 (570 eV) and RPBE (510 eV) relaxed those again wherever they give a value, with no wider search. All are on r²SCAN+rVV10's lattice. In the DFT code each final energy had a search for lower electronic states with collinear spins, which doesn't try every magnetic order. There is no spin–orbit, zero-point or thermal term, and no vibrations were calculated. The free atom is in each method's lowest state, which needn't be the real atom's.", "search": "The learned potentials PET-MAD-S v1.6.0 and PET-OMat-S v1.0.0 (with D3) and a third one relaxed 470 random, grown and altered starts, and any that split or came within 4.3 Å of its periodic image was dropped. PBEsol at 450 eV on a 2×2 k-mesh shifted off Γ began to relax 23 of their low structures, and went on with 6, of which 2 had the full settings. A potential also chose some of the relaxations' steps, but every structure here ends on DFT's own forces (at most 0.06 eV/Å, or 0.08 in the other relaxed methods).", "definitions": "A cluster is heaped if an atom sits on top of others, or stands over 1.2 Å above one and clearly further from the slab, so an upright one counts. Any other is called flat, and can be tilted, puckered or even three-dimensional. Either may be a saddle. One under which a bond of the slab has parted counts apart, as reacted. Reactions, alloying and defects weren't searched for. But for their difference, the energies are of the lower of flat and heaped, and a positive binding is a gain.", "known_errors": "This method missed our own marks against measurements. In r²SCAN+rVV10, dimers' binding on metals had a median error of 47% (0.09 eV; always guessing the measured median gives 34%), too strong in 6 of 14, with the right sign in 10 of 11 changes over 0.1 eV. Lone atoms' binding, nearly all on metals, had a median error of 26% (0.53 eV; always guessing the measured median gives 15%), too strong in 21 of 26, with the right sign in 48 of 62 changes over 0.1 eV. Whether the flat cluster of six is the lower gave the observed wetting in 50 of 59 pairs, and wrongly said 'wets' in 9 and 'does not wet' in 0, while guessing that metals alone are wetted gets 50. No nitride, silica or passivated face was among these. A search of twice the effort from another seed, on 25 random pairs of this sort, ended over 0.1 eV lower for 8 of 129 structures and as much higher for 1 (by at most 1.2 eV, or 11% of that one's binding against free atoms). It found 6 forms that the first hadn't, and missed 3. With a denser mesh (and a metal one layer thicker) or a wider sheet, the binding per atom of 12 clusters of four against free atoms moved by at most 0.09 eV (2%). Heaped less flat moved by at most 0.11 eV (10% of its mean size), but for one case whose new search missed the lowest heap, by 2.0 eV.", "doubts": ["Some of these results are doubtful; see the notes after them."], "energies_eV": {"heaped less flat, for the whole cluster (positive if flat is lower)": {"PBEsol": -0.81, "r²SCAN+rVV10": -0.81, "RPBE": -0.64}, "binding per atom, against lone adatoms": {"PBEsol": 1.48, "r²SCAN+rVV10": 1.39, "RPBE": 1.18}, "binding of the last atom, against a lone adatom": {"PBEsol": 2.3, "r²SCAN+rVV10": 2.27, "RPBE": 1.89}, "energy per atom over the bulk metal": {"PBEsol": 1.26, "r²SCAN+rVV10": 1.26, "RPBE": 1.04}, "binding per atom, against free atoms": {"PBEsol": 5.15, "r²SCAN+rVV10": 4.85, "RPBE": 3.79}, "binding against two clusters, of 3 and 2 atoms": {"PBEsol": 2.71, "r²SCAN+rVV10": 2.84, "RPBE": 2.36}}, "agreement_on_the_sign": {"heaped less flat, for the whole cluster (positive if flat is lower)": "all 3 methods agree", "binding per atom, against lone adatoms": "all 3 methods agree"}, "structures_in_PBEsol": {"surface_cell_ang": [[11.25, 0.0], [-4.16, 10.45]], "flat": {"shape": "planar", "raised_atoms": 0, "distances_between_neighbours_ang": [2.44, 2.49, 2.53, 2.54, 2.58, 2.58], "each_atom's_nearest_in_the_slab_ang": ["Ru 2.55, O 2.92", "O 2.05", "O 2.05", "O 2.05", "O 2.04"], "heights_over_the_clean_slab's_highest_atom_but_H_ang": [1.28, 1.13, 1.13, 1.12, 1.14], "largest_move_of_a_slab_atom_but_H_ang": 0.27, "bader_charge_e": 0.7, "atoms'_Hirshfeld_moments_muB": [0.0, 0.0, 0.0, 0.0, 0.0], "moment_of_the_cell_muB": 3.3, "work_function_eV": 5.36, "binding_within_the_cluster_lifted_off_and_frozen_eV": 16.54, "binding_of_that_frozen_cluster_to_the_slab_eV": 8.41, "distance_to_its_periodic_image_ang": 6.8, "atoms_from_its_middle_ang": ["Pt -2.33 1.60 0.12", "Pt -1.15 -0.69 -0.03", "Pt 0.92 -2.14 -0.03", "Pt 0.23 1.32 -0.04", "Pt 2.34 -0.09 -0.02"], "nearest_slab_atoms_ang": ["O 3.65 1.10 -1.04", "O 0.33 -3.81 -1.05", "O 1.10 2.86 -1.07", "O -2.26 -2.08 -1.06", "Ru -3.08 2.09 -2.27", "Ru 1.99 -1.35 -2.35", "Ru -0.55 0.38 -2.48", "O 0.01 -1.50 -2.57", "O 1.40 0.54 -2.57", "O -1.14 2.26 -2.46", "O -2.52 0.22 -2.46", "O 3.98 -1.26 -2.28", "O 2.64 -3.23 -2.27", "Ru -1.06 -3.09 -2.30", "Ru 2.49 2.12 -2.31"]}, "heaped": {"shape": "three-dimensional", "raised_atoms": 1, "distances_between_neighbours_ang": [2.54, 2.54, 2.57, 2.57, 2.57, 2.57, 2.57, 2.57], "each_atom's_nearest_in_the_slab_ang": ["O 4.39", "O 1.97", "O 1.97", "O 1.97", "O 1.97"], "heights_over_the_clean_slab's_highest_atom_but_H_ang": [3.02, 1.19, 1.19, 1.19, 1.19], "largest_move_of_a_slab_atom_but_H_ang": 0.29, "bader_charge_e": 0.95, "atoms'_Hirshfeld_moments_muB": [0.0, 0.0, 0.0, 0.0, 0.0], "moment_of_the_cell_muB": 3.1, "work_function_eV": 4.87, "binding_within_the_cluster_lifted_off_and_frozen_eV": 16.63, "binding_of_that_frozen_cluster_to_the_slab_eV": 9.13, "distance_to_its_periodic_image_ang": 7.7, "atoms_from_its_middle_ang": ["Pt 0.00 0.00 1.46", "Pt 1.78 0.33 -0.37", "Pt 0.35 -1.77 -0.37", "Pt -0.35 1.77 -0.37", "Pt -1.78 -0.33 -0.37"], "nearest_slab_atoms_ang": ["O -0.33 -3.28 -1.44", "O 0.33 3.28 -1.44", "O -2.93 -1.52 -1.44", "O 2.93 1.52 -1.44", "Ru 1.29 -0.87 -2.78", "Ru -1.29 0.87 -2.78", "O 0.68 1.00 -2.91", "O -0.68 -1.00 -2.91", "O 3.27 -0.78 -2.73", "O -1.94 2.75 -2.73", "O -3.27 0.78 -2.73", "O 1.94 -2.75 -2.73", "Ru 1.76 2.59 -2.71", "Ru -1.76 -2.59 -2.71"]}}, "lone_adatom": {"binding_against_the_free_atom_eV": {"PBEsol": 3.68, "r²SCAN+rVV10": 3.46, "RPBE": 2.61}, "in_PBEsol": {"each_atom's_nearest_in_the_slab_ang": ["O 1.92"], "heights_over_the_clean_slab's_highest_atom_but_H_ang": [1.06], "largest_move_of_a_slab_atom_but_H_ang": 0.33, "bader_charge_e": 0.17, "atoms'_Hirshfeld_moments_muB": [0.0], "moment_of_the_cell_muB": 5.0, "work_function_eV": 5.25}}, "free_atom's_unpaired_electrons": {"PBEsol": 2.0, "r²SCAN+rVV10": 2.0, "RPBE": 2.0}, "bulk_metal_cohesive_energy_eV": {"PBEsol": 6.41, "r²SCAN+rVV10": 6.11, "RPBE": 4.83}, "clean_slab_in_PBEsol": {"work_function_eV": 5.39}, "other_runs": "Those of the lone adatom, the clean slab and the other references are in this pair's record of two atoms, and each smaller cluster's in its own.", "notes_on_the_results": {"doubts": ["The program questioned the state or energy of the free atom in PBEsol (fractionally_occupied_shell).", "The clean slab is magnetic in PBEsol, r²SCAN+rVV10 and RPBE, which may be an artefact, and the energies there include whatever of that magnetism the metal quenches."]}, "run_times": ["relaxations with a learned potential, and not DFT, 5 runs (113 atoms): 1 to 31 s each on one shared H100.", "search for a cluster's structures on the learned potential PET-MAD-S v1.6.0 (113 atoms): 845 s on 8 vCPUs (AMD EPYC).", "search for a cluster's structures on the learned potential PET-OMat-S v1.0.0 (113 atoms): 580 s on 8 vCPUs (AMD EPYC).", "PBEsol points of a first look at a cluster, in the DFT code, 9 runs (113 atoms): 110 to 509 s each on 16 vCPUs (AMD EPYC, AMD EPYC 9755, Intel Xeon).", "PBEsol points of a first look at a cluster (first steps chosen on PET-OMat-S v1.0.0, corrected to them), in the DFT code, 7 runs (113 atoms): 116 to 244 s each on 16 vCPUs (AMD EPYC, AMD EPYC 9755, Intel Xeon).", "PBEsol points of a first look at a cluster (first steps chosen on PET-MAD-S v1.6.0, corrected to them), in the DFT code, 7 runs (113 atoms): 208 to 702 s each on 16 vCPUs (AMD EPYC, AMD EPYC 9755, Intel Xeon).", "PBEsol points that relax a cluster (first steps chosen on PET-OMat-S v1.0.0, corrected to them), in the DFT code (113 atoms): 191 s on 16 vCPUs (AMD EPYC).", "PBEsol points that relax a cluster (first steps chosen on PET-MAD-S v1.6.0, corrected to them), in the DFT code, 3 runs (113 atoms): 226 to 1,031 s each on 16 vCPUs (AMD EPYC, Intel Xeon).", "PBEsol points that relax a cluster, in the DFT code, 2 runs (113 atoms): 651 to 1,543 s each on 16 vCPUs (Intel Xeon).", "PBEsol points that relax a cluster, with the search for lower states (first steps chosen on PET-MAD-S v1.6.0, corrected to them), in the DFT code (113 atoms): 689 s on 32 vCPUs (AMD EPYC).", "PBEsol points that relax a cluster, with the search for lower states, in the DFT code (113 atoms): 754 s on 32 vCPUs (AMD EPYC).", "r²SCAN+rVV10 points that relax a cluster, with the search for lower states (first steps chosen on PET-MAD-S v1.6.0, corrected to them), in the DFT code (113 atoms): 594 s on 32 vCPUs (AMD EPYC).", "RPBE points that relax a cluster, with the search for lower states (first steps chosen on PET-MAD-S v1.6.0, corrected to them), in the DFT code (113 atoms): 1,010 s on 32 vCPUs (Intel Xeon).", "PBEsol single points of a cluster lifted off its slab, with the search for lower states, in the DFT code, 2 runs (5 atoms): 60 to 91 s each on 8 vCPUs (AMD EPYC).", "r²SCAN+rVV10 points that relax a cluster, with the search for lower states, in the DFT code (113 atoms): 1,763 s on 32 vCPUs (AMD EPYC).", "RPBE points that relax a cluster, with the search for lower states, in the DFT code (113 atoms): 1,110 s on 32 vCPUs (Intel Xeon)."]}